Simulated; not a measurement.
{"material": "Pm-3m HoRh(111) on R-3m GeSb₂Te₄(0001)", "family": "metals on semiconductors and insulators", "design": {"substrate": "GeSb2Te4", "film": "HoRh", "fit": 1}, "method": "One abrupt interface between two stoichiometric slabs in vacuum, at 0 K, with the film strained to the substrate. Indices are on the axes of each space group's standard setting. Each crystal was relaxed beforehand in r²SCAN+rVV10 in VASP. The learned potential PET-MAD ranked its faces and endings, and with D3 chose the arrangement, and but for magnetic metals and some other magnets set the film's thinning and inner displacements and each slab's far face, which DFT holds as they are. r²SCAN+rVV10 in our DFT code (PAW, 480 eV, dipole correction) relaxed up to 6 Å on each side of the interface, and the same atoms of each slab alone, for up to three pairs of endings. The values are those of the pair with the highest work of separation less the cost of its two cuts, which is the potential's less what the bare slabs gain in DFT. Band edges are those of the unstrained bulk crystals in HSE06, plus any spin–orbit shift, lined up by the atoms' potentials in each slab's middle, and followed to the interface along any field there. The spin–orbit shifts of GeSb₂Te₄ are HSE06's own, on that build. They're how far the whole zone's edges move, against the mean potential, when the coupling is turned on.", "check_against_measurements": {"summary": "The barriers were compared with published measurements on 249 pairs, whatever face was measured and with a pair's two barriers related by its measured gap, and were 0.45 eV off for electrons and 0.53 for holes (root mean square), with the largest misses on wide gaps. Their differences between two substrates under one metal beat predicting none, though for electrons only narrowly without the gaps of over 5 eV, but those between two metals on one substrate didn't: they were 0.44 eV off against 0.38, though 70% of those measured at 0.2 eV or more had the right sign. The works were compared with those of 62 pairs, mostly from liquid drops on ceramics or glass and then raised by 28% (the median by which the solid metals' calculated surface energies exceed their liquids' measured surface tensions), and were 0.76 J/m² too high on average, most of all on nitrides, SiC and diamond, and their differences were worse than predicting none (1.04 against 0.54 J/m²). The dipole is unchecked. Where two metals' barriers were calculated to differ by 0.65 eV or more, the measured difference was typically a third of that, so a ranking of metals is the calculation's, and may not hold in real contacts. The 25 electron barriers that were calculated at 0.6 eV or less, with 1.5 eV or more for holes, were 0.5 eV too low on average. About a fifth of the library was added after this comparison: most of its magnets, ordered alloys and semimetals, every crystal of over 24 atoms, and those with Pr, Nd or a noble gas. Eleven electron barriers with those metals, seven of them Cr's, were then 0.77 eV off, or 0.43 without Cr on BN, which was 2.2 eV too low. Three more were stopped unfinished.", "properties": {"electron barrier": {"bar": "missed, with an error in a change of substrate of 0.63 eV, against a bar of 0.40 and 1.31 for predicting no change", "least_change_taken_as_resolved": "0.65 eV"}, "hole barrier": {"bar": "missed, with an error in a change of substrate of 0.80 eV, against a bar of 0.40 and 1.71 for predicting no change", "least_change_taken_as_resolved": "0.8 eV"}}, "failed": {"a barrier's change between two metals on one substrate": "an error of 0.44 eV, against a bar of 0.40 and 0.38 for predicting no change", "work of separation": "an error in a change of 1.04 J/m², against a bar of 0.45 and 0.54 for predicting no change"}}, "known_limit": "Against measurements of liquid metals on crystals with a gap, this method's works of separation did worse than predicting no change. They are those of ideal, clean faces, and can be many times the measured ones, above all on diamond, SiC and nitrides. Where our DFT code holds a lanthanide's 4f shell in the core, it uses pslibrary's PAW files with an added f projector. That projector was set by agreement with VASP, so a repeat in VASP isn't wholly independent. Our DFT code often warns that a k-mesh, which is shifted off Γ, lacks the crystal's symmetry. For 107 bulk crystals with that warning, the HSE06 gaps were within 0.1 eV of VASP's. Its effect on the slabs is untested.", "warnings": ["The 4f electrons of Ho are held in the core, as for a trivalent atom, by pslibrary's PAW files with an added f projector that was set by agreement with VASP.", "GeSb₂Te₄ is a small ordered cell, which stands for a crystal whose mixed atoms are usually disordered. Its gap and band edges may differ from a random one's by a few tenths of an eV.", "Nothing tests how far the two crystals would react in time, or whether this interface could be grown. Other faces, endings or oxygen contents can give very different values."], "caution": "Some of these results are doubtful; see the notes after them.", "substrate": {"formula": "GeSb2Te4", "space_group": "R-3m", "lattice_lengths_A": [4.26, 4.26, 41.25], "face": "(0001)", "cells_in_the_ending": 1, "outer_planes_before_relaxing": "Te, Sb at 1.7 Å", "on_the_relaxed_bare_face": "each element's outermost atom lies at a depth of 0.0 Å for Te, 1.7 Å for Sb and 5.4 Å for Ge", "hse06_gap_eV": 0.12, "r2scan_rvv10_gap_without_spin_orbit_coupling_eV": 0.31, "spin_orbit_coupling_included": true, "bare_ionisation_energy_eV": 4.61, "bare_electron_affinity_eV": 4.48}, "film": {"formula": "HoRh", "space_group": "Pm-3m", "lattice_lengths_A": [3.374, 3.374, 3.374], "face": "(111)", "cells_in_the_ending": 1, "outer_planes_before_relaxing": "Ho, Rh at 1.0 Å, Ho at 1.9 Å, Rh at 2.9 Å", "on_the_relaxed_bare_face": "each element's outermost atom lies at a depth of 0.0 Å for Ho and 0.9 Å for Rh", "note": "The lattice lengths are the unstrained crystal's, and the bare levels the strained film's.", "bare_work_function_eV": 2.87}, "fit": "3 cells of HoRh(111) on 4 of GeSb₂Te₄(0001), with [11-2] along [1-210], in 62.9 Å² and 92 atoms; the film is strained by +3.1% and +3.1% in the plane and −2.7% along its normal", "values": {"electron_barrier_eV": 0.01, "hole_barrier_eV": 0.11, "work_of_separation_J_per_m2": 1.91, "shortest_distance_across_A": 2.6, "interface_dipole_eV": -1.62}, "standard_errors": {}, "definitions": {"electron_barrier_eV": "The substrate's conduction edge less the Fermi level.", "hole_barrier_eV": "The Fermi level less the substrate's valence edge.", "work_of_separation_J_per_m2": "The energy to part the interface into two relaxed slabs, with the film still strained.", "shortest_distance_across_A": "The shortest distance between an atom of the substrate and one of the film.", "interface_dipole_eV": "How far joining raises the film's levels against the substrate's, from where a common vacuum level puts them."}, "search": ["the learned potential PET-MAD, with D3's dispersion, relaxed 32 placings of 2 pairs of endings, and has a work of separation of 2.03 J/m² for this one", "GeSb₂Te₄ ends, before relaxing and in one cell of its face, in Te, Sb at 1.7 Å", "HoRh ends, before relaxing and in one cell of its face, in Ho, Rh at 1.0 Å, Ho at 1.9 Å, Rh at 2.9 Å", "the potential has no spin, and was given Y in place of Ho"], "other_endings": ["in the same DFT with HoRh ending in Rh, Ho at 1.0 Å, Rh at 1.9 Å, Ho at 2.9 Å, which ranks 0.09 J/m² behind: electron barrier −0.03 eV, hole barrier 0.15 eV, dipole −0.68 eV and work of separation 1.81 J/m², with a bare work function of 3.77 eV for HoRh and Rh–Te nearest across (its joined cell's furthest atom, of Te, moved 1.53 Å; less sure, for a negative barrier, a rearranged joined cell and a rearranged bare slab)"], "bonding": "shortest distance across 2.60 Å (Rh–Te, the film's atom first); contacts within 1.17 times their covalent radii and 0.7 Å of both atoms' shortest: Rh–Te 4.8 per nm² at 2.60–2.82 Å, Ho–Te 19.1 per nm² at 2.88–3.17 Å, Ho–Sb 1.6 per nm² at 3.45 Å", "structure": {"cell_A": [[8.52, 0.0, 0.0], [-4.26, 7.378, 0.0], [0.0, 0.0, 50.4]], "symbols": "Te Sb Te Ge Te Sb Te Te Sb Te Ge Te Sb Te Te Sb Te Ge Te Sb Te Te Sb Te Ge Te Sb Te Te Sb Te Ge Te Sb Te Te Sb Te Ge Te Sb Te Te Sb Te Ge Te Sb Te Te Sb Te Ge Te Sb Te Rh Ho Rh Ho Rh Ho Rh Ho Rh Ho Rh Ho Rh Ho Rh Ho Rh Ho Rh Ho Rh Ho Rh Ho Rh Ho Rh Ho Rh Ho Rh Ho Rh Ho Rh Ho", "substrate_atoms": 56, "positions_from_the_learned_potential_A": [[0.0, 2.46, 6.57], [2.14, 1.23, 8.27], [0.0, 0.0, 10.28], [-0.0, 2.46, 11.94], [2.13, 1.23, 13.63], [2.13, 3.69, 15.64], [-0.0, 2.46, 17.34], [2.13, 1.23, 20.29], [0.0, 0.0, 21.99], [0.0, 2.46, 24.0], [2.13, 1.23, 25.69], [2.18, 3.67, 27.44], [0.64, 1.97, 29.36], [3.64, 3.23, 32.64], [-2.13, 6.15, 6.57], [0.01, 4.92, 8.27], [-2.13, 3.69, 10.28], [-2.13, 6.15, 11.94], [-0.0, 4.92, 13.63], [-0.0, 7.38, 15.64], [-2.13, 6.15, 17.34], [-0.0, 4.92, 20.29], [-2.13, 3.69, 21.99], [-2.13, 6.15, 24.0], [-0.0, 4.92, 25.69], [4.2, 0.01, 27.24], [-2.81, 5.02, 29.9], [0.39, 4.43, 31.28], [4.26, 2.46, 6.57], [6.4, 1.23, 8.27], [4.26, 0.0, 10.28], [4.26, 2.46, 11.94], [6.39, 1.23, 13.63], [6.39, 3.69, 15.64], [4.26, 2.46, 17.34], [6.39, 1.23, 20.29], [4.26, 0.0, 21.99], [4.26, 2.46, 24.0], [6.39, 1.23, 25.69], [-2.16, 3.77, 27.35], [2.98, 0.17, 29.88], [7.0, 1.07, 31.93], [2.13, 6.15, 6.57], [4.27, 4.92, 8.27], [2.13, 3.69, 10.28], [2.13, 6.15, 11.94], [4.26, 4.92, 13.63], [4.26, 7.38, 15.64], [2.13, 6.15, 17.34], [4.26, 4.92, 20.29], [2.13, 3.69, 21.99], [2.13, 6.15, 24.0], [4.26, 4.92, 25.69], [4.19, 7.38, 27.23], [2.91, 5.88, 29.34], [-2.46, 6.77, 32.73], [4.33, 1.67, 43.83], [2.91, 4.13, 43.35], [5.75, 4.14, 42.32], [4.33, 1.68, 41.29], [2.91, 4.14, 40.41], [5.75, 4.14, 39.45], [4.33, 1.67, 38.36], [2.97, 4.13, 37.54], [5.74, 4.12, 36.51], [4.33, 1.76, 35.38], [2.69, 4.34, 34.86], [-2.1, 3.86, 33.06], [0.07, 4.13, 43.83], [-1.35, 6.59, 43.35], [1.49, 6.59, 42.32], [0.07, 4.14, 41.29], [-1.35, 6.6, 40.41], [1.49, 6.6, 39.45], [0.07, 4.14, 38.52], [-1.37, 6.67, 37.55], [1.52, 6.62, 36.5], [0.03, 4.13, 35.84], [-1.01, 6.52, 34.87], [1.34, 6.3, 33.5], [4.33, 6.59, 43.83], [7.17, 1.67, 43.35], [1.49, 1.68, 42.32], [4.33, 6.6, 41.29], [7.17, 1.68, 40.41], [1.49, 1.68, 39.45], [4.33, 6.59, 38.36], [7.14, 1.62, 37.52], [1.48, 1.67, 36.48], [4.39, 6.57, 35.42], [7.17, 1.69, 34.72], [1.06, 2.12, 33.39]], "relaxed_positions_A": [[0.0, 2.46, 6.57], [2.14, 1.23, 8.27], [0.0, 0.0, 10.28], [0.0, 2.46, 11.94], [2.13, 1.23, 13.63], [2.13, 3.69, 15.64], [0.0, 2.46, 17.34], [2.13, 1.23, 20.29], [0.0, 0.0, 21.99], [0.0, 2.46, 24.0], [2.13, 1.23, 25.69], [2.16, 3.67, 27.52], [0.62, 1.97, 29.44], [3.7, 3.2, 32.62], [-2.13, 6.15, 6.57], [0.01, 4.92, 8.27], [-2.13, 3.69, 10.28], [-2.13, 6.15, 11.94], [0.0, 4.92, 13.63], [0.0, 7.38, 15.64], [-2.13, 6.15, 17.34], [0.0, 4.92, 20.29], [-2.13, 3.69, 21.99], [-2.13, 6.15, 24.0], [0.0, 4.92, 25.69], [4.2, -0.02, 27.26], [-2.81, 5.0, 29.92], [0.42, 4.4, 31.33], [4.26, 2.46, 6.57], [6.4, 1.23, 8.27], [4.26, 0.0, 10.28], [4.26, 2.46, 11.94], [6.39, 1.23, 13.63], [6.39, 3.69, 15.64], [4.26, 2.46, 17.34], [6.39, 1.23, 20.29], [4.26, 0.0, 21.99], [4.26, 2.46, 24.0], [6.39, 1.23, 25.69], [-2.14, 3.76, 27.37], [2.97, 0.16, 29.93], [7.03, 1.11, 31.97], [2.13, 6.15, 6.57], [4.27, 4.92, 8.27], [2.13, 3.69, 10.28], [2.13, 6.15, 11.94], [4.26, 4.92, 13.63], [4.26, 7.38, 15.64], [2.13, 6.15, 17.34], [4.26, 4.92, 20.29], [2.13, 3.69, 21.99], [2.13, 6.15, 24.0], [4.26, 4.92, 25.69], [4.18, 7.38, 27.27], [2.93, 5.89, 29.37], [-2.42, 6.78, 32.75], [4.34, 1.62, 43.72], [2.93, 4.08, 43.24], [5.77, 4.09, 42.21], [4.35, 1.63, 41.18], [2.93, 4.09, 40.3], [5.77, 4.09, 39.34], [4.35, 1.64, 38.31], [2.98, 4.1, 37.48], [5.77, 4.09, 36.48], [4.36, 1.75, 35.36], [2.74, 4.39, 34.82], [-2.07, 3.88, 33.1], [0.08, 4.08, 43.72], [-1.33, 6.54, 43.24], [1.51, 6.55, 42.21], [0.09, 4.09, 41.18], [-1.33, 6.55, 40.3], [1.51, 6.55, 39.34], [0.09, 4.1, 38.45], [-1.34, 6.64, 37.48], [1.56, 6.6, 36.49], [0.06, 4.13, 35.8], [-0.88, 6.54, 34.83], [1.43, 6.29, 33.53], [4.34, 6.54, 43.72], [7.19, 1.63, 43.24], [1.51, 1.63, 42.21], [4.35, 6.55, 41.18], [7.19, 1.63, 40.3], [1.51, 1.63, 39.34], [4.35, 6.54, 38.31], [7.16, 1.58, 37.48], [1.48, 1.66, 36.45], [4.44, 6.54, 35.42], [7.2, 1.68, 34.73], [1.09, 2.13, 33.42]], "largest_force_eV_per_A": 0.029}, "notes_on_the_results": {"warnings": ["Spin–orbit coupling may close or invert GeSb₂Te₄'s gap, so its edges may be out by a few tenths of an eV.", "The joined cell has rearranged, moving an atom of Te in GeSb₂Te₄ by 3.1 Å, and another search could end elsewhere.", "The crystals have begun to react or mix, and the values include that. These atoms have lost at least half of their shortest bonds to their own crystal, and are bonded to the other: 1 Te of GeSb₂Te₄ (from Sb to Rh).", "The comparison with measurements had no search of the whole zone, and took every spin–orbit shift from r²SCAN, so it doesn't test how the edges of GeSb₂Te₄ are found here."]}, "run_times": ["structure search with the learned potential PET-MAD and D3 (92 atoms): 259 s on 16 vCPUs (AMD EPYC).", "r²SCAN+rVV10 potentials and edges of a bulk crystal in our DFT code (7 atoms): 18 s on 16 vCPUs (Intel Xeon).", "HSE06 band edges of a bulk crystal in our DFT code (7 atoms): 31 s on 16 vCPUs (AMD EPYC).", "r²SCAN+rVV10 relaxation of a slab in our DFT code, 5 runs (36 to 92 atoms): 27 to 186 s each on 16 vCPUs (AMD EPYC).", "r²SCAN+rVV10 single point of a slab in our DFT code, 5 runs (36 to 92 atoms): 15 to 265 s each on 16 vCPUs (AMD EPYC).", "HSE06 band edges of GeSb₂Te₄, at listed points and over the zone, in our DFT code (7 atoms): 35 s on 16 vCPUs (Intel Xeon).", "HSE06 band edges of GeSb₂Te₄ over the zone, without and with spin–orbit coupling, each started from r²SCAN, in our DFT code (7 atoms): 131 s on 16 vCPUs (Intel Xeon)."]}